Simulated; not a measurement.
{"title": "Ordered monolayers of R–COOH (R = ethyl) on bare W(110)", "method": "Plane-wave PAW DFT in VASP 6.6.1, at 0 K with no vibrations. rev-vdW-DF2 relaxed the structures, and r²SCAN+rVV10, optB88-vdW and BEEF-vdW are single points on those. The three vdW-DFs use VASP's recommended PAW datasets at 500 eV, and r²SCAN+rVV10 harder ones at 600 eV. The single points have real-space projectors, a dipole correction and on a metal a finer mesh of k-points than the relaxations. Smearing is Gaussian, of 0.15 eV on a metal and otherwise 0.03, and energies are extrapolated to none. At each density, rigid molecules with extended chains were packed from random starts, the learned potential PET-MAD-S with D3 relaxed and varied the best of those, and DFT relaxed the lowest few. The free molecule is the lowest of up to four conformers, with its chain extended. A second search on the potential began from the lowest arrangements of the heads and their protons that it had found with ethyl tails.", "known_errors": "This kind of calculation missed our marks against measured monolayers, each of which was compared at its measured density, or else at the one with the lowest energy per molecule. For 33 layers the change of work function was off by 0.5 to 0.6 eV (69 to 87%, by the functional), mostly too negative, which is about as poor as guessing one value. Only 8 of those were measured from a clean face, and there rev-vdW-DF2 was off by 0.4 eV (56%). The tilts of 22 were off by 23° (109%), mostly too large. The thicknesses of 13 were off by 18%, and the densities of 18 by 19%, both mostly too small. The energies are unchecked. A second, harder search of 55 random layers found a packing over 0.1 eV lower for 3 of them, by up to 0.3 eV (16%). It moved their changes of work function, which depend strongly on the packing, by about 0.14 eV (12%) on average, and by up to 1.6 eV. Finer k-points moved 16 layers' energies by at most 0.02 eV (0.3% on average). The layer is a perfect crystal with at most three molecules in its cell, on a flat face. So small a cell can space the heads unevenly, which overstates a layer's crowding. A real layer has disordered chains, domains and pinholes, and may rebuild the face, as thiolates do on Cu, Ag and Au by binding adatoms. The search started from the stated form of the head, with acidic protons free to move, so another form may be lower. No barrier to forming the layer, or to its falling apart, was calculated. The energies leave out the entropy that a gas loses on binding, and any solvent, so they don't by themselves say which density forms. ", "face": {"name": "bare W(110)", "made": "The slab was cut from the bulk crystal, with 4 atomic layers. The lowest 2 are held at the bulk's places. It keeps the lattice constants of r²SCAN+rVV10, and was relaxed again in each layer's own cell."}, "molecule": {"formula": "C₃H₆O₂", "smiles": "OC(=O)CC", "R": "ethyl"}, "equation": "R–COOH → RCOO* + ½ H₂", "notation": "* marks what is on the face, and a negative energy is downhill from the clean face and the gas. A tilt is from the face's normal, and the thickness runs from the clean face's highest atom to each molecule's highest, both other than H, and is averaged over the cell's molecules. The change of work function is that of the vacuum level over the face, against that under the slab.", "layers": [{"molecules_per_nm²": 4.72, "area_per_molecule_Å²": 21.2, "molecules_in_the_cell": 1, "k_points": "9×10", "energy_of_the_equation_per_molecule_eV": {"rev-vdW-DF2": -2.3, "r²SCAN+rVV10": -2.42, "optB88-vdW": -2.46, "BEEF-vdW": -1.99}, "energy_per_area_in_rev-vdW-DF2_eV_per_nm²": -10.9, "change_of_work_function_eV": {"rev-vdW-DF2": -2.14, "r²SCAN+rVV10": -2.3, "optB88-vdW": -2.09, "BEEF-vdW": -2.03}, "work_function_of_the_clean_slab_eV": {"rev-vdW-DF2": 5.1, "r²SCAN+rVV10": 5.02, "optB88-vdW": 5.07, "BEEF-vdW": 5.07}, "thickness_Å": 4.3, "each_molecule's_bonds_to_the_face_Å": ["O–W 2.10, O–W 2.11"], "packings_relaxed_with_the_potential": 202, "DFT's_other_packings_above_it_eV_per_molecule": [0.02, 0.05, 0.07]}, {"molecules_per_nm²": 4.04, "area_per_molecule_Å²": 24.7, "molecules_in_the_cell": 2, "k_points": "4×9", "energy_of_the_equation_per_molecule_eV": {"rev-vdW-DF2": -2.25, "r²SCAN+rVV10": -2.37, "optB88-vdW": -2.39, "BEEF-vdW": -1.9}, "energy_per_area_in_rev-vdW-DF2_eV_per_nm²": -9.1, "change_of_work_function_eV": {"rev-vdW-DF2": -1.91, "r²SCAN+rVV10": -2.04, "optB88-vdW": -1.87, "BEEF-vdW": -1.81}, "work_function_of_the_clean_slab_eV": {"rev-vdW-DF2": 5.08, "r²SCAN+rVV10": 5.02, "optB88-vdW": 5.07, "BEEF-vdW": 5.07}, "thickness_Å": 4.6, "each_molecule's_bonds_to_the_face_Å": ["O–W 2.09, O–W 2.10", "O–W 2.10, O–W 2.10"], "packings_relaxed_with_the_potential": 231, "DFT's_other_packings_above_it_eV_per_molecule": [0.01, 0.01]}, {"molecules_per_nm²": 3.54, "area_per_molecule_Å²": 28.3, "molecules_in_the_cell": 1, "k_points": "8×8", "energy_of_the_equation_per_molecule_eV": {"rev-vdW-DF2": -2.32, "r²SCAN+rVV10": -2.45, "optB88-vdW": -2.37, "BEEF-vdW": -1.75}, "energy_per_area_in_rev-vdW-DF2_eV_per_nm²": -8.2, "change_of_work_function_eV": {"rev-vdW-DF2": -1.1, "r²SCAN+rVV10": -1.22, "optB88-vdW": -1.04, "BEEF-vdW": -0.98}, "work_function_of_the_clean_slab_eV": {"rev-vdW-DF2": 5.09, "r²SCAN+rVV10": 5.02, "optB88-vdW": 5.06, "BEEF-vdW": 5.06}, "thickness_Å": 3.7, "each_molecule's_bonds_to_the_face_Å": ["O–W 2.15, O–W 2.16, O–W 2.18, O–W 2.20, C–W 2.22, C–W 2.75"], "packings_relaxed_with_the_potential": 178, "DFT's_other_packings_above_it_eV_per_molecule": [0.03, 0.11, 0.14, 0.22], "notes_on_the_results": {"doubts": ["A carboxylate has bent over, and binds through its carbon too, with two single C–O bonds. Its dipole is unlike the upright form's."]}}], "between_the_densities": {"molecules_per_nm²_with_the_lowest_energy_per_molecule": {"rev-vdW-DF2": 3.54, "r²SCAN+rVV10": 3.54, "optB88-vdW": 4.72, "BEEF-vdW": 4.72}, "one_density_is_within_0.05_eV_of_the_lowest_in_every_method": true, "energy_of_each_added_molecule_eV": {"from 3.54 to 4.04 per nm²": {"rev-vdW-DF2": -1.7, "r²SCAN+rVV10": -1.8, "optB88-vdW": -2.5, "BEEF-vdW": -2.9}, "from 4.04 to 4.72 per nm²": {"rev-vdW-DF2": -2.6, "r²SCAN+rVV10": -2.8, "optB88-vdW": -2.9, "BEEF-vdW": -2.6}}, "note": "An added molecule's energy is a small difference between two layers, which magnifies their errors several times."}, "structure_of_one_layer": {"molecules_per_nm²": 4.72, "cell_Å": [[0.913, 5.162, 0.0], [-3.65, 2.581, 0.0], [0.0, 0.0, 30.0]], "atoms_Å": ["W -2.74 3.87 1.00 held", "W -1.83 5.16 3.24 held", "W -1.83 1.29 5.45", "W -0.93 2.58 7.75", "W 0.00 3.87 1.00 held", "W 0.00 0.00 3.24 held", "W -2.73 3.88 5.50", "W -1.81 5.17 7.75", "W -1.83 1.29 1.00 held", "W -0.91 2.58 3.24 held", "W -0.00 3.87 5.50", "W -3.65 2.59 7.59", "O -0.68 2.57 9.85", "C 0.44 2.76 10.45", "O 1.56 2.76 9.83", "C 0.45 3.16 11.90", "C 0.74 4.67 11.99", "H 1.23 2.59 12.42", "H -0.53 2.91 12.34", "H 0.76 5.00 13.04", "H 1.71 4.90 11.53", "H -0.03 5.25 11.45"]}, "run_times": ["rev-vdW-DF2 relaxation of a molecule in VASP, with the learned potential PET-MAD-S choosing the steps, 2 runs (11 atoms): 170 to 171 s each on 32 vCPUs (AMD EPYC, Intel Xeon).", "single points of a molecule in VASP, in rev-vdW-DF2, optB88-vdW, BEEF-vdW (11 atoms): 216 s on 32 vCPUs (AMD EPYC).", "single points of a molecule in VASP, in r²SCAN+rVV10 (11 atoms): 245 s on 32 vCPUs (AMD EPYC).", "rev-vdW-DF2 relaxation of a molecule in VASP, with the learned potential PET-MAD-S choosing the steps (2 atoms): 160 s on 8 vCPUs (AMD EPYC).", "single points of a molecule in VASP, in rev-vdW-DF2, optB88-vdW, BEEF-vdW (2 atoms): 206 s on 8 vCPUs (AMD EPYC).", "single points of a molecule in VASP, in r²SCAN+rVV10 (2 atoms): 183 s on 8 vCPUs (AMD EPYC).", "search over packings with the learned potential PET-MAD-S and D3, 10 runs (22 to 26 atoms): 102 to 214 s each on 16 vCPUs (AMD EPYC, Intel Xeon).", "rev-vdW-DF2 relaxation in VASP, with the learned potential PET-MAD-S choosing the steps, 20 runs (12 to 48 atoms): 469 to 1,820 s each on 16 vCPUs (AMD EPYC, Intel Xeon).", "single points in VASP, in rev-vdW-DF2, optB88-vdW, BEEF-vdW, 10 runs (12 to 48 atoms): 1,227 to 4,866 s each on 16 vCPUs (AMD EPYC, Intel Xeon).", "single points in VASP, in r²SCAN+rVV10, 6 runs (12 to 48 atoms): 1,791 to 6,136 s each on 32 vCPUs (AMD EPYC).", "single points in VASP, in rev-vdW-DF2, with spin, 3 runs (22 to 48 atoms): 621 to 1,232 s each on 16 vCPUs (AMD EPYC).", "search over packings with the learned potential PET-MAD-S and D3, 5 runs (48 atoms): 257 to 457 s each on 32 vCPUs (AMD EPYC, Intel Xeon)."]}